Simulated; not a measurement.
{"formula": "Nb3AtBr7", "space_group": "P3m1", "property": "orbital make-up of the electronic states", "method": {"name": "r²SCAN+rVV10, with Löwdin's projections of the states", "program": "our DFT code", "known_error": "In our tests on 61 crystals, our DFT code and VASP agreed within 0.05 eV on a centre and 1 point on a share nine times in ten, but another choice of orbitals often changes a share by 10 to 60% of itself, and typically moves a centre by 0.1 eV, or by 0.3 for an early metal's d and 0.7 for a metal's p."}, "notes": ["Our DFT code projects the states on free atoms' orbitals, made orthogonal by Löwdin's method, and our own script averages over energy, so counts and shares are approximate.", "A shell's centre is the mean energy of the middle 80% of its filled states, over all its element's atoms, and its marks are the means around their 10% and 90% points. Its count includes its share of the bonds, so a formally empty shell has one too.", "Energies are from the valence-band top, and states are counted down to −17 eV. A shell may have gaps between its marks, so its centre is a mean and needn't be a level. Weight in a distant band can pull a mark far out, and the centre too.", "The shares of the highest filled and the lowest empty state are means over any states that are degenerate with them. Those within 0.3 eV can differ, since a flatter band nearby can outweigh that state.", "The rest of the states lies in shells that aren't named, such as most elements' outer s, or in no orbital, as between the atoms. Most metals' empty p shells aren't projected on, so their neighbours' counts and shares take in part of that weight.", "These states are calculated without spin–orbit coupling, which would split At 6p and Br 4p.", "The remaining notes are on the crystal's structure and ground state.", "Nearly all the compounds of At from which the hull is built are copies of like elements' compounds, so a missing competing phase is likelier than usual.", "Spin–orbit coupling, left out unless a result names it, is strong in At. In our r²SCAN tests it raised four astatides' formation energies by 0.2 eV per At atom, lowered KAtF₄'s by as much, and narrowed the astatides' gaps by up to 0.9 eV.", "r²SCAN+rVV10 can choose the wrong magnetic order, or give one to a crystal that really has none."], "caution": "The crystal's structure or ground state is in some doubt; see the notes after the results.", "structure": {"cell": {"a": 7.153, "c": 7.057}, "sites": [["Nb", "3d", 0.1348, 0.8652, 0], ["At", "1a", 0, 0, 0.323], ["Br", "1b", "1/3", "2/3", 0.7963], ["Br", "3d", 0.502, 0.498, 0.1997], ["Br", "3d", 0.8325, 0.1675, 0.7532]], "relaxed_in": "r²SCAN+rVV10", "starting_structure": "a guess, made by putting other elements into another crystal's structure, with its cell estimated from like compounds, by learned potentials and a fit to DFT's volumes"}, "values": {"filled_shells": {"Nb 4d": {"electrons_per_atom": 4.0, "centre_eV": -2.92, "lower_mark_eV": null, "upper_mark_eV": -0.6}, "At 6p": {"electrons_per_atom": 4.7, "centre_eV": -4.03, "lower_mark_eV": -5.8, "upper_mark_eV": -2.5}, "Br 4p": {"electrons_per_atom": 5.3, "centre_eV": -4.12, "lower_mark_eV": -5.8, "upper_mark_eV": -2.5}}, "shares_within_0.3_eV_of_the_valence_band_top_percent": {"Nb 4d": 68, "Br 4p": 27, "At 6p": 1, "the rest": 4}, "shares_within_0.3_eV_of_the_conduction_band_bottom_percent": {"Nb 4d": 75, "Br 4p": 20, "At 6p": 1, "the rest": 4}, "shares_of_the_highest_filled_state_percent": {"Nb 4d": 66, "Br 4p": 30, "the rest": 3}, "shares_of_the_lowest_empty_state_percent": {"Nb 4d": 74, "Br 4p": 21, "At 6p": 1, "the rest": 4}}, "ground_state": {"method": "r²SCAN+rVV10", "program": "our DFT code", "energy_above_hull_meV_per_atom": 14, "magnetic_order": "antiferromagnetic"}, "notes_on_the_results": {"notes": ["Part of Nb 4d lies far down, among the s bands, which pull its lower mark down to −7.8 eV, so that isn't given as a value.", "The remaining notes are on the crystal's structure and ground state.", "Two compounds that might be among its lowest competing phases, Nb₆At₁₁ (structure by analogy, space group Pccn, with 68 atoms in its primitive cell) and Nb₁₂At₂₁Br (structure by analogy, space group Pcc2, with 68 atoms in its primitive cell), went uncalculated, so the energy above the hull may be too low.", "Where a spin is spread over several atoms, as here, the gap in r²SCAN+rVV10 was typically about half of HSE06's in our tests."]}, "run_times": {"this_property": ["Our DFT code, r²SCAN+rVV10 single point with density of states (22 atoms, 75 k-points, 324-point k-mesh for the density of states, spin-polarised): 2.3 min on 16 vCPUs (Intel Xeon)."]}}